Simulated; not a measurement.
{"title": "Ordered monolayers of R–COOH (R = dodecyl) on bare rutile TiO₂(110)", "method": "Plane-wave PAW DFT in VASP 6.6.1, at 0 K with no vibrations. rev-vdW-DF2 relaxed the structures, and r²SCAN+rVV10, optB88-vdW and BEEF-vdW are single points on those. The three vdW-DFs use VASP's recommended PAW datasets at 500 eV, and r²SCAN+rVV10 harder ones at 600 eV. The single points have real-space projectors, a dipole correction and on a metal a finer mesh of k-points than the relaxations. Smearing is Gaussian, of 0.15 eV on a metal and otherwise 0.03, and energies are extrapolated to none. At each density, rigid molecules with extended chains were packed from random starts, the learned potential PET-MAD-S with D3 relaxed and varied the best of those, and DFT relaxed the lowest few. The free molecule is the lowest of up to four conformers, with its chain extended. A second search on the potential began from the lowest arrangements of the heads and their protons that it had found with ethyl tails.", "known_errors": "This kind of calculation missed our marks against measured monolayers, each of which was compared at its measured density, or else at the one with the lowest energy per molecule. For 33 layers the change of work function was off by 0.5 to 0.6 eV (69 to 87%, by the functional), mostly too negative, which is about as poor as guessing one value. Only 8 of those were measured from a clean face, and there rev-vdW-DF2 was off by 0.4 eV (56%). The tilts of 22 were off by 23° (109%), mostly too large. The thicknesses of 13 were off by 18%, and the densities of 18 by 19%, both mostly too small. The energies are unchecked. A second, harder search of 55 random layers found a packing over 0.1 eV lower for 3 of them, by up to 0.3 eV (16%). It moved their changes of work function, which depend strongly on the packing, by about 0.14 eV (12%) on average, and by up to 1.6 eV. Finer k-points moved 16 layers' energies by at most 0.02 eV (0.3% on average). The layer is a perfect crystal with at most three molecules in its cell, on a flat face. So small a cell can space the heads unevenly, which overstates a layer's crowding. A real layer has disordered chains, domains and pinholes, and may rebuild the face, as thiolates do on Cu, Ag and Au by binding adatoms. The search started from the stated form of the head, with acidic protons free to move, so another form may be lower. No barrier to forming the layer, or to its falling apart, was calculated. The energies leave out the entropy that a gas loses on binding, and any solvent, so they don't by themselves say which density forms. ", "face": {"name": "bare rutile TiO₂(110)", "made": "The slab was cut from the bulk crystal, with 3 trilayers, of which the lowest is held. Its back has split water, which stands in for the crystal below. It keeps the lattice constants of r²SCAN+rVV10, and was relaxed again in each layer's own cell.", "caveat": "Binding on this face swings with the number of layers. On the bare slab, split water is bound about 0.1 eV (8%) more strongly than the mean for six and seven layers, and NH₃ within 2% of it. The slab's highest filled level lies in its lower half, about 0.3 eV inside the upper half's gap."}, "molecule": {"formula": "C₁₃H₂₆O₂", "smiles": "OC(=O)CCCCCCCCCCCC", "R": "dodecyl"}, "equation": "R–COOH → RCOO* + H*", "notation": "* marks what is on the face, and a negative energy is downhill from the clean face and the gas. The H* is on one of the face's anions. A tilt is from the face's normal, and the thickness runs from the clean face's highest atom to each molecule's highest, both other than H, and is averaged over the cell's molecules. The change of work function is that of the vacuum level over the face, against that under the slab. It leaves out band bending.", "layers": [{"molecules_per_nm²": 5.23, "area_per_molecule_Å²": 19.1, "molecules_in_the_cell": 2, "k_points": "3×3", "energy_of_the_equation_per_molecule_eV": {"rev-vdW-DF2": -2.27, "r²SCAN+rVV10": -2.39, "optB88-vdW": -2.8, "BEEF-vdW": -1.7}, "energy_per_area_in_rev-vdW-DF2_eV_per_nm²": -11.9, "change_of_work_function_eV": {"rev-vdW-DF2": -1.98, "r²SCAN+rVV10": -2.01, "optB88-vdW": -1.98, "BEEF-vdW": -1.9}, "tilt_of_each_tail_degrees": [26, 26], "thickness_Å": 16.0, "gauche_bonds_within_the_cell's_tails": 0, "each_molecule's_bonds_to_the_face_Å": ["O–Ti 2.05, O–Ti 2.08", "none"], "packings_relaxed_with_the_potential": 476, "DFT's_other_packings_above_it_eV_per_molecule": [0.14, 0.17], "notes_on_the_results": {"doubts": ["Not every molecule has a bond to the face, going by distances.", "Protons moved as it relaxed. In each cell the molecules have given 1 to the face, where by the equation they give 2. The values are of the relaxed structure."]}}, {"molecules_per_nm²": 3.49, "area_per_molecule_Å²": 28.7, "molecules_in_the_cell": 2, "k_points": "2×3", "energy_of_the_equation_per_molecule_eV": {"rev-vdW-DF2": -2.52, "r²SCAN+rVV10": -2.69, "optB88-vdW": -3.03, "BEEF-vdW": -2.02}, "energy_per_area_in_rev-vdW-DF2_eV_per_nm²": -8.8, "change_of_work_function_eV": {"rev-vdW-DF2": -1.29, "r²SCAN+rVV10": -1.31, "optB88-vdW": -1.28, "BEEF-vdW": -1.19}, "tilt_of_each_tail_degrees": [50, 50], "thickness_Å": 11.4, "gauche_bonds_within_the_cell's_tails": 0, "each_molecule's_bonds_to_the_face_Å": ["O–Ti 2.09", "O–Ti 2.04, O–Ti 2.06"], "packings_relaxed_with_the_potential": 476, "DFT's_other_packings_above_it_eV_per_molecule": [0.04, 0.19]}, {"molecules_per_nm²": 2.61, "area_per_molecule_Å²": 38.3, "molecules_in_the_cell": 1, "k_points": "3×3", "energy_of_the_equation_per_molecule_eV": {"rev-vdW-DF2": -2.58, "r²SCAN+rVV10": -2.82, "optB88-vdW": -3.08, "BEEF-vdW": -2.0}, "energy_per_area_in_rev-vdW-DF2_eV_per_nm²": -6.7, "change_of_work_function_eV": {"rev-vdW-DF2": -1.47, "r²SCAN+rVV10": -1.5, "optB88-vdW": -1.46, "BEEF-vdW": -1.38}, "tilt_of_each_tail_degrees": [63], "thickness_Å": 9.0, "gauche_bonds_within_the_cell's_tails": 0, "each_molecule's_bonds_to_the_face_Å": ["O–Ti 2.05, O–Ti 2.09"], "packings_relaxed_with_the_potential": 233, "DFT's_other_packings_above_it_eV_per_molecule": [0.02, 0.03]}], "between_the_densities": {"molecules_per_nm²_with_the_lowest_energy_per_molecule": {"rev-vdW-DF2": 2.61, "r²SCAN+rVV10": 2.61, "optB88-vdW": 2.61, "BEEF-vdW": 3.49}, "one_density_is_within_0.05_eV_of_the_lowest_in_every_method": true, "energy_of_each_added_molecule_eV": {"from 2.61 to 3.49 per nm²": {"rev-vdW-DF2": -2.4, "r²SCAN+rVV10": -2.3, "optB88-vdW": -2.9, "BEEF-vdW": -2.1}, "from 3.49 to 5.23 per nm²": {"rev-vdW-DF2": -1.8, "r²SCAN+rVV10": -1.8, "optB88-vdW": -2.3, "BEEF-vdW": -1.1}}, "note": "An added molecule's energy is a small difference between two layers, which magnifies their errors several times."}, "structure_of_one_layer": {"molecules_per_nm²": 3.49, "cell_Å": [[-8.591, 1.743, 0.0], [1.449, -6.973, 0.0], [0.0, 0.0, 48.0]], "atoms_Å": ["O -8.49 1.58 1.39 held", "H -6.45 -4.73 1.00 held", "O -4.30 0.87 2.00 held", "H -3.32 -5.46 1.43 held", "Ti -4.76 -3.49 3.27 held", "Ti -1.66 -5.23 3.27 held", "O -1.94 0.15 3.27 held", "O -2.82 -3.64 3.27 held", "O -4.30 0.87 4.54 held", "O -8.56 1.72 5.31", "Ti -4.27 0.85 6.61", "Ti -3.54 -2.63 6.57", "O -2.38 -4.22 6.58", "O -0.88 -6.27 6.52", "O -8.58 1.74 7.89", "O -4.23 0.81 8.53", "Ti -8.54 1.69 9.79", "Ti -1.67 -5.28 9.95", "O -1.88 0.09 9.97", "O -2.76 -3.68 9.76", "O -4.27 0.84 11.08", "O -4.66 -3.65 1.39 held", "H -4.07 -2.98 1.00 held", "O -0.47 -4.36 2.00 held", "H -0.94 -3.72 1.43 held", "Ti -2.38 -1.74 3.27 held", "Ti 0.72 -3.49 3.27 held", "O -6.70 -3.33 3.27 held", "O -0.44 -1.90 3.27 held", "O -0.47 -4.36 4.54 held", "O -4.73 -3.51 5.31", "Ti -0.44 -4.39 6.58", "Ti -1.16 -0.90 6.54", "O -0.01 -2.48 6.57", "O -7.10 -2.79 6.52", "O -4.75 -3.49 7.86", "O -0.39 -4.42 8.53", "Ti -4.72 -3.54 9.81", "Ti -7.84 -1.81 9.76", "O -6.65 -3.38 9.97", "O -0.42 -1.96 9.83", "O -0.41 -4.40 11.12", "O -2.28 -1.90 1.39 held", "H -1.69 -1.24 1.00 held", "O -6.68 -0.87 2.00 held", "H -7.15 -0.23 1.43 held", "Ti 0.00 0.00 3.27 held", "Ti -5.49 0.00 3.27 held", "O -4.32 -1.59 3.27 held", "O -5.20 -5.38 3.27 held", "O -6.68 -0.87 4.54 held", "O -2.35 -1.76 5.31", "Ti -6.65 -0.89 6.60", "Ti -5.92 -4.36 6.54", "O -6.22 1.00 6.58", "O -4.72 -1.04 6.53", "O -2.37 -1.73 7.87", "O -6.64 -0.95 8.53", "Ti -2.34 -1.78 9.81", "Ti -5.37 -0.03 9.90", "O -4.31 -1.63 9.82", "O -5.15 -5.41 9.82", "O -6.71 -0.83 11.15", "O -8.05 -3.98 12.97", "C -7.32 -5.01 12.93", "O -6.88 -5.58 11.86", "C -6.92 -5.61 14.26", "C -6.49 -7.07 14.30", "C -6.37 -7.55 15.75", "C -5.98 -9.02 15.91", "C -5.94 -9.44 17.38", "C -5.61 -10.92 17.60", "C -5.58 -11.33 19.07", "C -5.26 -12.82 19.27", "C -5.27 -13.25 20.74", "C -4.95 -14.73 20.94", "C -4.97 -15.17 22.40", "C -4.63 -16.65 22.58", "H -6.12 -4.96 14.66", "H -7.78 -5.45 14.94", "H -7.21 -7.70 13.75", "H -5.51 -7.20 13.79", "H -7.34 -7.38 16.26", "H -5.64 -6.92 16.29", "H -5.00 -9.20 15.44", "H -6.70 -9.66 15.35", "H -5.20 -8.82 17.92", "H -6.92 -9.22 17.85", "H -4.63 -11.15 17.13", "H -6.35 -11.54 17.06", "H -6.56 -11.10 19.53", "H -4.84 -10.72 19.61", "H -6.00 -13.43 18.71", "H -4.28 -13.05 18.82", "H -6.26 -13.02 21.18", "H -4.54 -12.64 21.30", "H -5.68 -15.34 20.36", "H -3.96 -14.95 20.50", "H -4.26 -14.55 22.98", "H -5.97 -14.96 22.83", "H -4.66 -16.95 23.64", "H -3.62 -16.87 22.20", "H -5.34 -17.29 22.03", "O -2.58 -2.05 11.84", "C -3.44 -2.79 12.42", "O -4.40 -3.39 11.82", "C -3.30 -3.06 13.90", "C -2.89 -4.53 14.12", "C -2.81 -4.91 15.59", "C -2.46 -6.39 15.79", "C -2.40 -6.81 17.25", "C -2.07 -8.29 17.45", "C -2.04 -8.72 18.92", "C -1.72 -10.20 19.13", "C -1.71 -10.62 20.60", "C -1.38 -12.10 20.80", "C -1.39 -12.53 22.27", "C -1.05 -14.01 22.46", "H -2.57 -2.36 14.33", "H -4.28 -2.88 14.38", "H -3.61 -5.18 13.59", "H -1.91 -4.70 13.64", "H -3.79 -4.70 16.08", "H -2.07 -4.28 16.11", "H -1.49 -6.59 15.30", "H -3.20 -7.02 15.25", "H -1.65 -6.19 17.79", "H -3.38 -6.59 17.74", "H -1.08 -8.51 16.99", "H -2.81 -8.91 16.91", "H -3.02 -8.49 19.38", "H -1.30 -8.10 19.47", "H -2.45 -10.81 18.57", "H -0.73 -10.42 18.68", "H -2.70 -10.40 21.05", "H -0.98 -10.00 21.16", "H -2.11 -12.72 20.24", "H -0.39 -12.32 20.36", "H -0.67 -11.91 22.83", "H -2.38 -12.31 22.71", "H -1.06 -14.29 23.53", "H -0.05 -14.24 22.06", "H -1.78 -14.65 21.93", "H -8.53 -3.27 11.90", "H -7.23 -0.16 11.66"]}, "run_times": ["rev-vdW-DF2 relaxation of a molecule in VASP, with the learned potential PET-MAD-S choosing the steps, 2 runs (41 atoms): 335 to 336 s each on 32 vCPUs (AMD EPYC).", "single points of a molecule in VASP, in rev-vdW-DF2, optB88-vdW, BEEF-vdW (41 atoms): 373 s on 32 vCPUs (AMD EPYC).", "single points of a molecule in VASP, in r²SCAN+rVV10 (41 atoms): 443 s on 32 vCPUs (AMD EPYC).", "search over packings with the learned potential PET-MAD-S and D3, 12 runs (64 to 145 atoms): 603 to 1,586 s each on 32 vCPUs (AMD EPYC).", "rev-vdW-DF2 relaxation in VASP, with the learned potential PET-MAD-S choosing the steps, 12 runs (63 to 145 atoms): 308 to 2,166 s each on 32 vCPUs (AMD EPYC, Intel Xeon).", "rev-vdW-DF2 relaxation in VASP, with the learned potential PET-MAD-S choosing the steps, 4 runs (42 atoms): 653 to 1,228 s each on 16 vCPUs (AMD EPYC, Intel Xeon).", "single points in VASP, in rev-vdW-DF2, optB88-vdW, BEEF-vdW, 4 runs (63 to 145 atoms): 486 to 925 s each on 32 vCPUs (AMD EPYC, Intel Xeon).", "single points in VASP, in r²SCAN+rVV10, 5 runs (42 to 145 atoms): 664 to 3,092 s each on 32 vCPUs (AMD EPYC, Intel Xeon).", "single points in VASP, in rev-vdW-DF2, with spin, 3 runs (83 to 145 atoms): 597 to 756 s each on 32 vCPUs (AMD EPYC, Intel Xeon).", "single points in VASP, in rev-vdW-DF2, optB88-vdW, BEEF-vdW (42 atoms): 888 s on 16 vCPUs (AMD EPYC).", "search over packings with the learned potential PET-MAD-S and D3, 6 runs (53 to 83 atoms): 231 to 732 s each on 16 vCPUs (AMD EPYC, Intel Xeon)."]}